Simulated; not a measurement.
{"material": "amorphous Si₇₀Sc₂₄Ti₆ oxynitride with 37% N", "family": "silicate, aluminate and oxynitride glasses", "design": {"Al": 0, "Mg": 0, "Sr": 0, "La": 0, "Y": 0, "Sc": 24, "Ta": 0, "Ti": 6, "nitrogen": 37}, "nominal_atomic_percent": {"Si": 27.06, "Sc": 9.28, "Ti": 2.32, "O": 38.64, "N": 22.7}, "method": "One small cell of this glass, which a learned potential quenched from the melt. r²SCAN in the DFT code relaxed the atoms without spin, in a cell whose volume the potential had set, and HSE06 was run on the result. A gap lies between a cell's highest filled and lowest empty levels at Γ, so tail and defect states count. The formation energy is from the elements' crystals and O₂ and N₂ molecules, with no correction. The quench is many orders of magnitude faster than any real melt's, and the glass has no hydrogen or pores, so a deposited film may be denser or lighter. This composition may crystallise, unmix or lose nitrogen when it is really melted.", "check_against_measurements": "None of these values has been checked against measurements.", "atoms_in_the_cell": {"N": 19, "O": 32, "Sc": 7, "Si": 23, "Ti": 2}, "shows_crystalline_order": false, "formation_energy_ev_per_atom": -2.296, "r2scan_gap_ev": 2.201, "hse06_gap_ev": 3.327, "relaxation": {"converged": true, "steps": 10, "energy_change_ev": -0.19, "largest_force_left_ev_per_angstrom": 0.04}, "structure_from_the_learned_potential": {"cubic_cell_side_angstrom": 10.16, "positions_angstrom": {"N": [[5.119, 9.455, 7.15], [7.231, 4.398, 5.352], [9.347, 1.392, 4.252], [6.46, 7.918, 8.881], [9.321, 4.096, 10.049], [0.595, 1.514, 9.323], [3.19, 0.82, 0.04], [1.545, 6.784, 5.405], [8.247, 5.612, 7.774], [1.586, 8.492, 0.297], [9.656, 8.864, 8.634], [1.812, 2.084, 5.937], [0.694, 6.284, 8.363], [0.149, 4.232, 5.037], [3.031, 2.619, 3.574], [9.422, 6.162, 3.783], [2.059, 9.927, 7.959], [5.867, 9.741, 4.234], [8.32, 3.788, 2.945]], "O": [[5.899, 2.271, 4.093], [3.121, 2.849, 8.431], [4.953, 0.553, 2.057], [1.748, 3.174, 0.581], [9.175, 8.838, 4.953], [4.133, 7.638, 5.013], [6.698, 7.935, 5.914], [5.81, 0.507, 9.664], [9.862, 2.072, 1.763], [10.145, 3.647, 7.629], [3.285, 6.756, 7.514], [2.154, 4.629, 6.76], [2.14, 9.482, 5.298], [9.996, 0.564, 6.744], [4.643, 5.181, 9.64], [2.29, 7.988, 3.089], [7.49, 7.695, 3.126], [4.124, 8.643, 9.517], [9.97, 8.444, 2.467], [1.894, 5.212, 3.075], [1.611, 0.187, 2.358], [9.521, 6.822, 0.351], [4.988, 7.651, 2.089], [3.943, 1.064, 5.907], [7.413, 1.16, 2.37], [4.511, 3.622, 5.704], [5.094, 4.743, 3.374], [4.967, 2.786, 0.777], [6.874, 5.609, 0.8], [6.285, 3.677, 8.003], [7.565, 0.325, 6.204], [5.612, 5.756, 6.887]], "Sc": [[4.121, 4.438, 7.806], [6.278, 3.997, 10.017], [8.706, 5.447, 1.504], [5.378, 6.891, 0.258], [3.416, 4.097, 2.332], [1.207, 1.672, 3.461], [8.104, 7.717, 7.721]], "Si": [[8.62, 2.123, 2.899], [4.748, 1.18, 0.592], [2.703, 9.476, 9.543], [6.263, 9.585, 5.875], [2.276, 2.09, 9.551], [5.757, 3.843, 4.53], [9.625, 4.94, 8.539], [1.34, 8.818, 2.021], [5.515, 9.308, 8.802], [0.318, 7.648, 9.531], [6.976, 4.812, 7.025], [8.7, 4.57, 4.383], [2.483, 0.472, 6.432], [1.808, 6.244, 7.042], [0.331, 0.138, 8.247], [9.019, 7.849, 3.631], [9.043, 0.275, 5.456], [0.887, 5.622, 4.253], [0.954, 3.505, 6.356], [3.418, 2.451, 5.183], [6.023, 0.911, 3.21], [2.533, 8.014, 4.689], [0.097, 2.736, 0.302]], "Ti": [[4.918, 7.484, 6.839], [5.716, 7.908, 3.641]]}}, "structure_relaxed_by_dft": {"cubic_cell_side_angstrom": 10.16, "positions_angstrom": {"N": [[5.118, 9.457, 7.131], [7.225, 4.393, 5.361], [9.366, 1.361, 4.228], [6.455, 7.951, 8.823], [9.286, 4.076, 10.055], [0.587, 1.505, 9.311], [3.175, 0.828, 0.048], [1.54, 6.784, 5.409], [8.263, 5.615, 7.768], [1.584, 8.494, 0.299], [9.669, 8.83, 8.609], [1.84, 2.086, 5.952], [0.7, 6.257, 8.386], [0.144, 4.246, 5.053], [3.034, 2.618, 3.573], [9.409, 6.158, 3.793], [2.064, 9.933, 7.967], [5.89, 9.736, 4.206], [8.339, 3.777, 2.953]], "O": [[5.899, 2.27, 4.076], [3.122, 2.905, 8.504], [4.923, 0.561, 2.053], [1.709, 3.146, 0.609], [9.145, 8.814, 4.984], [4.145, 7.65, 5.008], [6.68, 7.956, 5.928], [5.797, 0.546, 9.663], [9.832, 2.029, 1.747], [10.13, 3.624, 7.629], [3.278, 6.756, 7.493], [2.145, 4.624, 6.75], [2.156, 9.477, 5.3], [9.996, 0.545, 6.735], [4.694, 5.237, 9.614], [2.281, 7.963, 3.097], [7.48, 7.664, 3.132], [4.133, 8.663, 9.482], [9.968, 8.472, 2.508], [1.862, 5.221, 3.06], [1.671, 0.166, 2.352], [9.538, 6.827, 0.391], [5.015, 7.693, 2.074], [3.966, 1.052, 5.875], [7.391, 1.174, 2.344], [4.517, 3.613, 5.711], [5.093, 4.747, 3.391], [4.941, 2.808, 0.791], [6.884, 5.596, 0.814], [6.269, 3.681, 8.002], [7.563, 0.329, 6.209], [5.643, 5.792, 6.918]], "Sc": [[4.129, 4.445, 7.807], [6.257, 3.995, 10.013], [8.712, 5.44, 1.514], [5.497, 6.911, 0.243], [3.414, 4.116, 2.386], [1.203, 1.656, 3.396], [8.114, 7.713, 7.655]], "Si": [[8.611, 2.104, 2.9], [4.73, 1.21, 0.597], [2.706, 9.484, 9.551], [6.26, 9.599, 5.855], [2.248, 2.094, 9.566], [5.76, 3.83, 4.533], [9.624, 4.915, 8.545], [1.336, 8.808, 2.032], [5.516, 9.357, 8.784], [0.321, 7.628, 9.538], [6.984, 4.811, 7.034], [8.696, 4.571, 4.393], [2.51, 0.467, 6.432], [1.795, 6.23, 7.041], [0.327, 0.12, 8.238], [9.004, 7.841, 3.649], [9.038, 0.271, 5.446], [0.873, 5.627, 4.257], [0.947, 3.494, 6.359], [3.423, 2.443, 5.179], [6.009, 0.916, 3.183], [2.537, 8.006, 4.694], [0.075, 2.723, 0.304]], "Ti": [[4.929, 7.495, 6.892], [5.709, 7.895, 3.626]]}}, "run_times": ["a learned potential's quench at 7 K/ps in LAMMPS, 4 melts to a run, 4 runs (401 atoms): 4,217 to 4,307 s each on 4 vCPUs (AMD EPYC).", "a learned potential's quench of 6 small cells in LAMMPS (80 atoms): 240 s on 4 vCPUs (AMD EPYC).", "r²SCAN relaxation, 6 runs (80 to 83 atoms): 33 to 73 s each on 16 vCPUs (AMD EPYC, Intel Xeon).", "r²SCAN single point, 6 runs (80 to 83 atoms): 6 to 10 s each on 16 vCPUs (AMD EPYC, Intel Xeon).", "HSE06 single point, 6 runs (80 to 83 atoms): 14 to 51 s each on 16 vCPUs (AMD EPYC, Intel Xeon)."]}